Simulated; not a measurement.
{"title": "Ordered monolayers of R–COOH (R = 1H,1H,2H,2H-perfluorohexyl) on bare Cu(111)", "method": "Plane-wave PAW DFT in VASP 6.6.1, at 0 K with no vibrations. rev-vdW-DF2 relaxed the structures, and r²SCAN+rVV10, optB88-vdW and BEEF-vdW are single points on those. The three vdW-DFs use VASP's recommended PAW datasets at 500 eV, and r²SCAN+rVV10 harder ones at 600 eV. The single points have real-space projectors, a dipole correction and on a metal a finer mesh of k-points than the relaxations. Smearing is Gaussian, of 0.15 eV on a metal and otherwise 0.03, and energies are extrapolated to none. At each density, rigid molecules with extended chains were packed from random starts, the learned potential PET-MAD-S with D3 relaxed and varied the best of those, and DFT relaxed the lowest few. The free molecule is the lowest of up to four conformers, with its chain extended.", "known_errors": "This kind of calculation missed our marks against measured monolayers, each of which was compared at its measured density, or else at the one with the lowest energy per molecule. For 33 layers the change of work function was off by 0.5 to 0.6 eV (69 to 87%, by the functional), mostly too negative, which is about as poor as guessing one value. Only 8 of those were measured from a clean face, and there rev-vdW-DF2 was off by 0.4 eV (56%). The tilts of 22 were off by 23° (109%), mostly too large. The thicknesses of 13 were off by 18%, and the densities of 18 by 19%, both mostly too small. The energies are unchecked. A second, harder search of 55 random layers found a packing over 0.1 eV lower for 3 of them, by up to 0.3 eV (16%). It moved their changes of work function, which depend strongly on the packing, by about 0.14 eV (12%) on average, and by up to 1.6 eV. Finer k-points moved 16 layers' energies by at most 0.02 eV (0.3% on average). The layer is a perfect crystal with at most three molecules in its cell, on a flat face. So small a cell can space the heads unevenly, which overstates a layer's crowding. A real layer has disordered chains, domains and pinholes, and may rebuild the face, as thiolates do on Cu, Ag and Au by binding adatoms. The search started from the stated form of the head, with acidic protons free to move, so another form may be lower. No barrier to forming the layer, or to its falling apart, was calculated. The energies leave out the entropy that a gas loses on binding, and any solvent, so they don't by themselves say which density forms. ", "face": {"name": "bare Cu(111)", "made": "The slab was cut from the bulk crystal, with 4 atomic layers. The lowest 2 are held at the bulk's places. It keeps the lattice constants of r²SCAN+rVV10, and was relaxed again in each layer's own cell."}, "molecule": {"formula": "C₇H₅F₉O₂", "smiles": "OC(=O)CCC(F)(F)C(F)(F)C(F)(F)C(F)(F)F", "R": "1H,1H,2H,2H-perfluorohexyl"}, "equation": "R–COOH → RCOO* + ½ H₂", "notation": "* marks what is on the face, and a negative energy is downhill from the clean face and the gas. A tilt is from the face's normal, and the thickness runs from the clean face's highest atom to each molecule's highest, both other than H, and is averaged over the cell's molecules. The change of work function is that of the vacuum level over the face, against that under the slab.", "layers": [{"molecules_per_nm²": 3.64, "area_per_molecule_Å²": 27.4, "molecules_in_the_cell": 2, "k_points": "4×8", "energy_of_the_equation_per_molecule_eV": {"rev-vdW-DF2": -0.99, "r²SCAN+rVV10": -1.33, "optB88-vdW": -1.36, "BEEF-vdW": -0.89}, "energy_per_area_in_rev-vdW-DF2_eV_per_nm²": -3.6, "change_of_work_function_eV": {"rev-vdW-DF2": 1.06, "r²SCAN+rVV10": 1.02, "optB88-vdW": 1.12, "BEEF-vdW": 1.25}, "work_function_of_the_clean_slab_eV": {"rev-vdW-DF2": 5.05, "r²SCAN+rVV10": 4.93, "optB88-vdW": 5.06, "BEEF-vdW": 4.97}, "tilt_of_each_tail_degrees": [35, 33], "thickness_Å": 10.5, "gauche_bonds_within_the_cell's_tails": 0, "each_molecule's_bonds_to_the_face_Å": ["O–Cu 1.98, O–Cu 2.00", "O–Cu 1.99, O–Cu 2.00"], "packings_relaxed_with_the_potential": 80, "DFT's_other_packings_above_it_eV_per_molecule": [0.0, 0.0]}, {"molecules_per_nm²": 3.04, "area_per_molecule_Å²": 32.9, "molecules_in_the_cell": 1, "k_points": "6×8", "energy_of_the_equation_per_molecule_eV": {"rev-vdW-DF2": -1.0, "r²SCAN+rVV10": -1.32, "optB88-vdW": -1.36, "BEEF-vdW": -0.86}, "energy_per_area_in_rev-vdW-DF2_eV_per_nm²": -3.0, "change_of_work_function_eV": {"rev-vdW-DF2": 0.03, "r²SCAN+rVV10": -0.02, "optB88-vdW": 0.09, "BEEF-vdW": 0.19}, "work_function_of_the_clean_slab_eV": {"rev-vdW-DF2": 5.06, "r²SCAN+rVV10": 4.94, "optB88-vdW": 5.07, "BEEF-vdW": 4.97}, "tilt_of_each_tail_degrees": [52], "thickness_Å": 9.2, "gauche_bonds_within_the_cell's_tails": 0, "each_molecule's_bonds_to_the_face_Å": ["O–Cu 2.00, O–Cu 2.01"], "packings_relaxed_with_the_potential": 69, "DFT's_other_packings_above_it_eV_per_molecule": [0.0, 0.04]}, {"molecules_per_nm²": 2.6, "area_per_molecule_Å²": 38.4, "molecules_in_the_cell": 1, "k_points": "7×7", "energy_of_the_equation_per_molecule_eV": {"rev-vdW-DF2": -0.88, "r²SCAN+rVV10": -1.18, "optB88-vdW": -1.19, "BEEF-vdW": -0.73}, "energy_per_area_in_rev-vdW-DF2_eV_per_nm²": -2.3, "change_of_work_function_eV": {"rev-vdW-DF2": -0.23, "r²SCAN+rVV10": -0.28, "optB88-vdW": -0.17, "BEEF-vdW": -0.08}, "work_function_of_the_clean_slab_eV": {"rev-vdW-DF2": 5.08, "r²SCAN+rVV10": 4.97, "optB88-vdW": 5.09, "BEEF-vdW": 4.99}, "tilt_of_each_tail_degrees": [57], "thickness_Å": 9.0, "gauche_bonds_within_the_cell's_tails": 0, "each_molecule's_bonds_to_the_face_Å": ["O–Cu 1.99, O–Cu 2.00"], "packings_relaxed_with_the_potential": 63, "DFT's_other_packings_above_it_eV_per_molecule": [0.02, 0.07]}], "between_the_densities": {"molecules_per_nm²_with_the_lowest_energy_per_molecule": {"rev-vdW-DF2": 3.04, "r²SCAN+rVV10": 3.64, "optB88-vdW": 3.64, "BEEF-vdW": 3.64}, "one_density_is_within_0.05_eV_of_the_lowest_in_every_method": true, "energy_of_each_added_molecule_eV": {"from 2.60 to 3.04 per nm²": {"rev-vdW-DF2": -1.7, "r²SCAN+rVV10": -2.1, "optB88-vdW": -2.3, "BEEF-vdW": -1.6}, "from 3.04 to 3.64 per nm²": {"rev-vdW-DF2": -1.0, "r²SCAN+rVV10": -1.4, "optB88-vdW": -1.4, "BEEF-vdW": -1.1}}, "note": "An added molecule's energy is a small difference between two layers, which magnifies their errors several times."}, "structure_of_one_layer": {"molecules_per_nm²": 3.04, "cell_Å": [[5.035, 4.36, 0.0], [-2.518, 4.36, 0.0], [0.0, 0.0, 36.0]], "atoms_Å": ["Cu 0.00 1.45 1.00 held", "Cu -1.26 5.09 3.06 held", "Cu 0.02 4.36 5.13", "Cu 1.28 3.65 7.31", "Cu 1.26 3.63 1.00 held", "Cu 2.52 2.91 3.06 held", "Cu 1.27 6.54 5.11", "Cu 2.53 5.82 7.17", "Cu 2.52 5.81 1.00 held", "Cu 3.78 5.09 3.06 held", "Cu 5.04 4.38 5.14", "Cu -1.25 3.62 7.14", "Cu -1.26 3.63 1.00 held", "Cu 0.00 2.91 3.06 held", "Cu 1.25 2.18 5.17", "Cu 0.03 5.82 7.16", "Cu 0.00 5.81 1.00 held", "Cu 1.26 5.09 3.06 held", "Cu 2.51 4.34 5.15", "Cu 3.79 3.61 7.18", "Cu 3.78 3.63 1.00 held", "Cu 2.52 7.27 3.06 held", "Cu 3.80 6.53 5.13", "Cu 0.02 1.42 7.30", "O 0.87 3.68 9.28", "C 0.35 2.67 9.85", "O 0.09 1.55 9.29", "C -0.11 2.81 11.29", "C 0.54 3.93 12.10", "C 1.90 3.55 12.66", "F 2.83 3.37 11.66", "F 1.83 2.36 13.36", "C 2.43 4.63 13.65", "F 1.53 4.75 14.67", "F 2.49 5.82 12.97", "C 3.83 4.40 14.30", "F 4.78 4.34 13.31", "F 3.83 3.21 14.97", "C 4.30 5.49 15.32", "F 5.57 5.21 15.69", "F 3.52 5.49 16.42", "F 4.28 6.72 14.76", "H -1.19 3.01 11.22", "H -0.02 1.84 11.79", "H -0.10 4.19 12.95", "H 0.67 4.84 11.48"]}, "run_times": ["rev-vdW-DF2 relaxation of a molecule in VASP, with the learned potential PET-MAD-S choosing the steps, 2 runs (23 atoms): 776 to 960 s each on 32 vCPUs (AMD EPYC).", "single points of a molecule in VASP, in rev-vdW-DF2, optB88-vdW, BEEF-vdW (23 atoms): 309 s on 32 vCPUs (AMD EPYC).", "single points of a molecule in VASP, in r²SCAN+rVV10 (23 atoms): 320 s on 32 vCPUs (AMD EPYC).", "rev-vdW-DF2 relaxation of a molecule in VASP, with the learned potential PET-MAD-S choosing the steps (2 atoms): 160 s on 8 vCPUs (AMD EPYC).", "single points of a molecule in VASP, in rev-vdW-DF2, optB88-vdW, BEEF-vdW (2 atoms): 206 s on 8 vCPUs (AMD EPYC).", "single points of a molecule in VASP, in r²SCAN+rVV10 (2 atoms): 183 s on 8 vCPUs (AMD EPYC).", "search over packings with the learned potential PET-MAD-S and D3 (84 atoms): 625 s on 32 vCPUs (AMD EPYC).", "rev-vdW-DF2 relaxation in VASP, with the learned potential PET-MAD-S choosing the steps, 3 runs (84 atoms): 1,919 to 4,834 s each on 32 vCPUs (AMD EPYC, Intel Xeon).", "rev-vdW-DF2 relaxation in VASP, with the learned potential PET-MAD-S choosing the steps, 12 runs (24 to 50 atoms): 531 to 4,874 s each on 16 vCPUs (AMD EPYC, Intel Xeon).", "single points in VASP, in rev-vdW-DF2, optB88-vdW, BEEF-vdW (84 atoms): 3,759 s on 32 vCPUs (AMD EPYC).", "single points in VASP, in r²SCAN+rVV10, 6 runs (24 to 84 atoms): 1,067 to 5,120 s each on 32 vCPUs (AMD EPYC, Intel Xeon).", "single points in VASP, in rev-vdW-DF2, with spin (84 atoms): 1,356 s on 32 vCPUs (AMD EPYC).", "single points in VASP, in rev-vdW-DF2, optB88-vdW, BEEF-vdW, 5 runs (24 to 50 atoms): 2,050 to 3,795 s each on 16 vCPUs (AMD EPYC, Intel Xeon).", "search over packings with the learned potential PET-MAD-S and D3, 2 runs (46 to 50 atoms): 308 to 422 s each on 16 vCPUs (AMD EPYC).", "single points in VASP, in rev-vdW-DF2, with spin, 2 runs (46 to 50 atoms): 1,246 to 1,319 s each on 16 vCPUs (AMD EPYC)."]}